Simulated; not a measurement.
{"series": "Diffusion of Mo in place of Al, with one Al vacancy, along grain boundaries of IrAl (CsCl type)", "what_changes": "the boundary", "about": "These values are gathered from the members' own records, and the series may have further members that aren't given here. A pair of members is compared in the methods that have both. The methods disagree on it if two put it in opposite orders, each by more than any stated margin, and it's otherwise too close to tell if one is within that margin. Signs are counted likewise. A percentage is null where the mean size is within the margin. Agreement between methods doesn't show that they're right.", "quantities": [{"quantity": "migration barrier in the easiest direction, in eV", "methods_and_checks": ["r²SCAN forms and saddles in the DFT code, from a learned potential's search, with the other methods as single points on those structures, scaled to their own lattices. They're at 0 K, with one defect in a small periodic cell. Each migration barrier counts from the lowest state in its own cell, so a boundary that binds the mover can have a higher one than the crystal and still carry more. A migration barrier leaves out the cost of forming the defect. Antisites weren't sought beside a guest, while one of the host's own defects stands for any small group that was found with that atom less or more. Too few measurements could be compared to pass or fail our migration barriers in conducting compounds. The mean error of r²SCAN was 1.56 eV for 3 loosely measured activation energies of guests in films of TiN (205% of their size, with all of ours too high). Such measurements disagree widely, and a film may have open gaps between its grains."], "members": [{"member": "Σ3 (112)[1-10] symmetric tilt boundary", "note": "For Mo in place of Al, with one Al vacancy, at the boundary: in this narrow cell it can travel through its periodic image, by a closed row of displaced atoms or by leaving a part of itself behind, which is no lone defect's route. Such forms, and the hops whose proposed paths do so, were set aside. For Mo in place of Al, with one Al vacancy, at the boundary: the final single point at its highest point along [1-10] is magnetic, which lowers it by 0.11 eV in r²SCAN, and it wasn't relaxed in that state.", "r²SCAN": 2.81, "PBEsol": 2.97, "RPBE": 2.62}, {"member": "Σ5 (310)[001] symmetric tilt boundary", "note": "For Mo in place of Al, with one Al vacancy, at the boundary: the final single point at its highest point along [001] is magnetic, which lowers it by 0.06 eV in r²SCAN, and it wasn't relaxed in that state.", "r²SCAN": 2.11, "PBEsol": 2.14, "RPBE": 1.91}, {"member": "Σ3 (111)[1-10] symmetric tilt boundary", "r²SCAN": 2.14, "PBEsol": 2.09, "RPBE": 1.85}], "agreement": {"margin": 0.05, "all methods": {"on_each_member's_sign": {"agree": 3, "disagree": 0}, "on_each_pair's_order": {"agree": 2, "disagree": 0, "too_close_to_tell": 1}}, "PBEsol against r²SCAN": {"on_each_member's_sign": {"agree": 3, "disagree": 0}, "on_each_pair's_order": {"agree": 2, "disagree": 0, "too_close_to_tell": 1}, "mean_difference": 0.0467, "mean_absolute_difference_as_percent_of_the_mean_size": 3.4, "mean_absolute_difference_in_changes_between_members_as_percent_of_their_mean_size": 30.0}, "RPBE against r²SCAN": {"on_each_member's_sign": {"agree": 3, "disagree": 0}, "on_each_pair's_order": {"agree": 2, "disagree": 0, "too_close_to_tell": 1}, "mean_difference": -0.227, "mean_absolute_difference_as_percent_of_the_mean_size": 9.6, "mean_absolute_difference_in_changes_between_members_as_percent_of_their_mean_size": 14.3}}}, {"quantity": "segregation energy of the lowest state, in eV (negative where it's bound)", "methods_and_checks": ["r²SCAN forms and saddles in the DFT code, from a learned potential's search, with the other methods as single points on those structures, scaled to their own lattices. They're at 0 K, with one defect in a small periodic cell. Each migration barrier counts from the lowest state in its own cell, so a boundary that binds the mover can have a higher one than the crystal and still carry more. A migration barrier leaves out the cost of forming the defect. Antisites weren't sought beside a guest, while one of the host's own defects stands for any small group that was found with that atom less or more. Too few measurements could be compared to pass or fail our migration barriers in conducting compounds. The mean error of r²SCAN was 1.56 eV for 3 loosely measured activation energies of guests in films of TiN (205% of their size, with all of ours too high). Such measurements disagree widely, and a film may have open gaps between its grains. "], "members": [{"member": "Σ3 (112)[1-10] symmetric tilt boundary", "note": "For Mo in place of Al, with one Al vacancy, at the boundary: in this narrow cell it can travel through its periodic image, by a closed row of displaced atoms or by leaving a part of itself behind, which is no lone defect's route. Such forms, and the hops whose proposed paths do so, were set aside. For Mo in place of Al, with one Al vacancy, at the boundary: the final single point at its highest point along [1-10] is magnetic, which lowers it by 0.11 eV in r²SCAN, and it wasn't relaxed in that state. For Mo in place of Al, with one Al vacancy, in the perfect crystal: the final single point at its lowest form is magnetic, which lowers it by 0.20 eV in r²SCAN, 0.05 eV in PBEsol and 0.08 eV in RPBE, and it wasn't relaxed in that state. For Mo in place of Al, with one Al vacancy, in the perfect crystal: the final single point at its highest point in any direction is magnetic, which lowers it by 0.31 eV in r²SCAN, 0.09 eV in PBEsol and 0.16 eV in RPBE, and it wasn't relaxed in that state. ", "r²SCAN": -0.57, "PBEsol": -0.72, "RPBE": -0.62}, {"member": "Σ5 (310)[001] symmetric tilt boundary", "note": "For Mo in place of Al, with one Al vacancy, at the boundary: the final single point at its highest point along [001] is magnetic, which lowers it by 0.06 eV in r²SCAN, and it wasn't relaxed in that state. For Mo in place of Al, with one Al vacancy, in the perfect crystal: the final single point at its lowest form is magnetic, which lowers it by 0.20 eV in r²SCAN, 0.05 eV in PBEsol and 0.08 eV in RPBE, and it wasn't relaxed in that state. For Mo in place of Al, with one Al vacancy, in the perfect crystal: the final single point at its highest point in any direction is magnetic, which lowers it by 0.31 eV in r²SCAN, 0.09 eV in PBEsol and 0.16 eV in RPBE, and it wasn't relaxed in that state."}, {"member": "Σ3 (111)[1-10] symmetric tilt boundary", "note": "For Mo in place of Al, with one Al vacancy, in the perfect crystal: the final single point at its lowest form is magnetic, which lowers it by 0.20 eV in r²SCAN, 0.05 eV in PBEsol and 0.08 eV in RPBE, and it wasn't relaxed in that state. For Mo in place of Al, with one Al vacancy, in the perfect crystal: the final single point at its highest point in any direction is magnetic, which lowers it by 0.31 eV in r²SCAN, 0.09 eV in PBEsol and 0.16 eV in RPBE, and it wasn't relaxed in that state. ", "r²SCAN": -0.78, "PBEsol": -0.83, "RPBE": -0.72}]}, {"quantity": "migration barrier in the easiest direction less the perfect crystal's, in eV", "methods_and_checks": ["r²SCAN forms and saddles in the DFT code, from a learned potential's search, with the other methods as single points on those structures, scaled to their own lattices. They're at 0 K, with one defect in a small periodic cell. Each migration barrier counts from the lowest state in its own cell, so a boundary that binds the mover can have a higher one than the crystal and still carry more. A migration barrier leaves out the cost of forming the defect. Antisites weren't sought beside a guest, while one of the host's own defects stands for any small group that was found with that atom less or more. Too few measurements could be compared to pass or fail our migration barriers in conducting compounds. The mean error of r²SCAN was 1.56 eV for 3 loosely measured activation energies of guests in films of TiN (205% of their size, with all of ours too high). Such measurements disagree widely, and a film may have open gaps between its grains."], "members": [{"member": "Σ3 (112)[1-10] symmetric tilt boundary", "note": "For Mo in place of Al, with one Al vacancy, at the boundary: in this narrow cell it can travel through its periodic image, by a closed row of displaced atoms or by leaving a part of itself behind, which is no lone defect's route. Such forms, and the hops whose proposed paths do so, were set aside. For Mo in place of Al, with one Al vacancy, at the boundary: the final single point at its highest point along [1-10] is magnetic, which lowers it by 0.11 eV in r²SCAN, and it wasn't relaxed in that state. For Mo in place of Al, with one Al vacancy, in the perfect crystal: the final single point at its lowest form is magnetic, which lowers it by 0.20 eV in r²SCAN, 0.05 eV in PBEsol and 0.08 eV in RPBE, and it wasn't relaxed in that state. For Mo in place of Al, with one Al vacancy, in the perfect crystal: the final single point at its highest point in any direction is magnetic, which lowers it by 0.31 eV in r²SCAN, 0.09 eV in PBEsol and 0.16 eV in RPBE, and it wasn't relaxed in that state. ", "r²SCAN": -0.95, "PBEsol": -0.79, "RPBE": -0.74}, {"member": "Σ5 (310)[001] symmetric tilt boundary", "note": "For Mo in place of Al, with one Al vacancy, at the boundary: the final single point at its highest point along [001] is magnetic, which lowers it by 0.06 eV in r²SCAN, and it wasn't relaxed in that state. For Mo in place of Al, with one Al vacancy, in the perfect crystal: the final single point at its lowest form is magnetic, which lowers it by 0.20 eV in r²SCAN, 0.05 eV in PBEsol and 0.08 eV in RPBE, and it wasn't relaxed in that state. For Mo in place of Al, with one Al vacancy, in the perfect crystal: the final single point at its highest point in any direction is magnetic, which lowers it by 0.31 eV in r²SCAN, 0.09 eV in PBEsol and 0.16 eV in RPBE, and it wasn't relaxed in that state.", "r²SCAN": -1.64, "PBEsol": -1.61, "RPBE": -1.46}, {"member": "Σ3 (111)[1-10] symmetric tilt boundary", "note": "For Mo in place of Al, with one Al vacancy, in the perfect crystal: the final single point at its lowest form is magnetic, which lowers it by 0.20 eV in r²SCAN, 0.05 eV in PBEsol and 0.08 eV in RPBE, and it wasn't relaxed in that state. For Mo in place of Al, with one Al vacancy, in the perfect crystal: the final single point at its highest point in any direction is magnetic, which lowers it by 0.31 eV in r²SCAN, 0.09 eV in PBEsol and 0.16 eV in RPBE, and it wasn't relaxed in that state. ", "r²SCAN": -1.62, "PBEsol": -1.66, "RPBE": -1.52}], "agreement": {"margin": 0.05, "all methods": {"on_each_member's_sign": {"agree": 3, "disagree": 0}, "on_each_pair's_order": {"agree": 2, "disagree": 0, "too_close_to_tell": 1}}, "PBEsol against r²SCAN": {"on_each_member's_sign": {"agree": 3, "disagree": 0}, "on_each_pair's_order": {"agree": 2, "disagree": 0, "too_close_to_tell": 1}, "mean_difference": 0.05, "mean_absolute_difference_as_percent_of_the_mean_size": 5.5, "mean_absolute_difference_in_changes_between_members_as_percent_of_their_mean_size": 29.0}, "RPBE against r²SCAN": {"on_each_member's_sign": {"agree": 3, "disagree": 0}, "on_each_pair's_order": {"agree": 2, "disagree": 0, "too_close_to_tell": 1}, "mean_difference": 0.163, "mean_absolute_difference_as_percent_of_the_mean_size": 11.6, "mean_absolute_difference_in_changes_between_members_as_percent_of_their_mean_size": 15.9}}}, {"quantity": "activation energy of that mover's dilute flux in the easiest direction less the perfect crystal's, in eV (with the segregation energy counted)", "methods_and_checks": ["r²SCAN forms and saddles in the DFT code, from a learned potential's search, with the other methods as single points on those structures, scaled to their own lattices. They're at 0 K, with one defect in a small periodic cell. Each migration barrier counts from the lowest state in its own cell, so a boundary that binds the mover can have a higher one than the crystal and still carry more. A migration barrier leaves out the cost of forming the defect. Antisites weren't sought beside a guest, while one of the host's own defects stands for any small group that was found with that atom less or more. Too few measurements could be compared to pass or fail our migration barriers in conducting compounds. The mean error of r²SCAN was 1.56 eV for 3 loosely measured activation energies of guests in films of TiN (205% of their size, with all of ours too high). Such measurements disagree widely, and a film may have open gaps between its grains. "], "members": [{"member": "Σ3 (112)[1-10] symmetric tilt boundary", "note": "For Mo in place of Al, with one Al vacancy, at the boundary: in this narrow cell it can travel through its periodic image, by a closed row of displaced atoms or by leaving a part of itself behind, which is no lone defect's route. Such forms, and the hops whose proposed paths do so, were set aside. For Mo in place of Al, with one Al vacancy, at the boundary: the final single point at its highest point along [1-10] is magnetic, which lowers it by 0.11 eV in r²SCAN, and it wasn't relaxed in that state. For Mo in place of Al, with one Al vacancy, in the perfect crystal: the final single point at its lowest form is magnetic, which lowers it by 0.20 eV in r²SCAN, 0.05 eV in PBEsol and 0.08 eV in RPBE, and it wasn't relaxed in that state. For Mo in place of Al, with one Al vacancy, in the perfect crystal: the final single point at its highest point in any direction is magnetic, which lowers it by 0.31 eV in r²SCAN, 0.09 eV in PBEsol and 0.16 eV in RPBE, and it wasn't relaxed in that state. ", "r²SCAN": -1.52, "PBEsol": -1.51, "RPBE": -1.36}, {"member": "Σ5 (310)[001] symmetric tilt boundary", "note": "For Mo in place of Al, with one Al vacancy, at the boundary: the final single point at its highest point along [001] is magnetic, which lowers it by 0.06 eV in r²SCAN, and it wasn't relaxed in that state. For Mo in place of Al, with one Al vacancy, in the perfect crystal: the final single point at its lowest form is magnetic, which lowers it by 0.20 eV in r²SCAN, 0.05 eV in PBEsol and 0.08 eV in RPBE, and it wasn't relaxed in that state. For Mo in place of Al, with one Al vacancy, in the perfect crystal: the final single point at its highest point in any direction is magnetic, which lowers it by 0.31 eV in r²SCAN, 0.09 eV in PBEsol and 0.16 eV in RPBE, and it wasn't relaxed in that state.", "r²SCAN": -3.13, "PBEsol": -3.16, "RPBE": -2.8}, {"member": "Σ3 (111)[1-10] symmetric tilt boundary", "note": "For Mo in place of Al, with one Al vacancy, in the perfect crystal: the final single point at its lowest form is magnetic, which lowers it by 0.20 eV in r²SCAN, 0.05 eV in PBEsol and 0.08 eV in RPBE, and it wasn't relaxed in that state. For Mo in place of Al, with one Al vacancy, in the perfect crystal: the final single point at its highest point in any direction is magnetic, which lowers it by 0.31 eV in r²SCAN, 0.09 eV in PBEsol and 0.16 eV in RPBE, and it wasn't relaxed in that state. ", "r²SCAN": -2.4, "PBEsol": -2.49, "RPBE": -2.24}], "agreement": {"margin": 0.05, "all methods": {"on_each_member's_sign": {"agree": 3, "disagree": 0}, "on_each_pair's_order": {"agree": 3, "disagree": 0}}, "PBEsol against r²SCAN": {"on_each_member's_sign": {"agree": 3, "disagree": 0}, "on_each_pair's_order": {"agree": 3, "disagree": 0}, "mean_difference": -0.0367, "mean_absolute_difference_as_percent_of_the_mean_size": 1.8, "mean_absolute_difference_in_changes_between_members_as_percent_of_their_mean_size": 6.2}, "RPBE against r²SCAN": {"on_each_member's_sign": {"agree": 3, "disagree": 0}, "on_each_pair's_order": {"agree": 3, "disagree": 0}, "mean_difference": 0.217, "mean_absolute_difference_as_percent_of_the_mean_size": 9.2, "mean_absolute_difference_in_changes_between_members_as_percent_of_their_mean_size": 10.6}}}]}